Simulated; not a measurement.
{"formula": "Sr2Pd5Cu5", "space_group": "Pmmm", "property": "plasma frequency and Fermi velocity", "method": {"name": "r²SCAN", "program": "The DFT code and BoltzTraP2 26.3.1", "known_error": "In our tests on 28 metals, its plasma frequencies missed the measured ones by 13% in the median and were mostly too high, most of all in the magnets Fe and FeSn, at 1.7 and 2.6 times the measured."}, "notes": ["BoltzTraP2 interpolated the bands from 1188 irreducible k-points. The sums over the Fermi surface are at 300 K, without spin–orbit coupling. The plasma frequency is Drude's, unscreened. All electrons are taken to have one mean free path λ, which isn't calculated. Correlations that make electrons heavier are left out."], "caution": "The crystal's structure or ground state is in some doubt; see the notes after the results.", "structure": {"cell": {"a": 4.04, "b": 5.518, "c": 9.186}, "sites": [["Sr", "1a", 0, 0, 0], ["Sr", "1g", 0, 0.5, 0.5], ["Pd", "1d", 0.5, 0, 0.5], ["Pd", "4v", 0.5, 0.2514, 0.2417], ["Cu", "1f", 0.5, 0.5, 0], ["Cu", "2q", 0, 0, 0.3317], ["Cu", "2r", 0, 0.5, 0.1535]], "relaxed_in": "r²SCAN", "starting_structure": "a guess, made by putting other elements into another crystal's structure, and relaxing or resizing it with learned potentials"}, "values": {"plasma_frequency_eV": 4.01, "rms_fermi_velocity_1e5_m_per_s": 6.64, "resistivity_times_mean_free_path_1e-16_ohm_m2": 21.1, "lowest_plasma_frequency_eV": 3.4, "highest_plasma_frequency_eV": 4.93, "resistivity_times_mean_free_path_along_best_axis_1e-16_ohm_m2": 15.4, "resistivity_times_mean_free_path_along_worst_axis_1e-16_ohm_m2": 27.3}, "ground_state": {"method": "r²SCAN", "program": "dft", "energy_above_hull_meV_per_atom": 0, "magnetic_order": "none"}, "notes_on_the_results": {"notes": ["The plasma frequency is 4.93 eV along a, 3.50 along c and 3.40 along b, with a root mean square of 4.01. On their own k-mesh, these sums have 0.24 states per eV and atom at the Fermi level.", "The resistivity times λ is 15.4 × 10⁻¹⁶ Ω m² along a, 24.8 along c and 27.3 along b, with a harmonic mean of 21.1.", "The remaining notes are on the crystal's structure and ground state.", "Learned potentials relaxed some other structures of this formula and put them higher, and DFT didn't calculate them, so one may still be lower."]}, "run_times": {"this_property": ["r²SCAN single point with band energies, 8 runs (12 atoms, 210 k-points): from 21 s (bands at 75 k-points) to 65 s (bands at 594 k-points) on 16 vCPUs, summing to 4.8 min.", "BoltzTraP2, band interpolation and Boltzmann transport, 4 runs (12 atoms, 8 bands): from 5 s (444 irreducible k-points) to 13 s (1,188 irreducible k-points) on 4 vCPUs (AMD EPYC), summing to 30 s.", "Together these used 79 vCPU-minutes."]}}